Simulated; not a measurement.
{"formula": "LiLuF4", "space_group": "I4_1/a", "property": "the elastic constants, and the bulk, shear and Young's moduli", "method": {"name": "small strains, starting from the crystal as relaxed in vdW-DF-cx", "program": "VASP 6.6.1", "run_in": "vdW-DF-cx", "as_run": ["VASP strained the relaxed crystal, in vdW-DF-cx."], "in_general": "The cell is strained slightly along each independent direction, its atoms are relaxed, and the elastic constants are read from the stresses, in the ground state's own method and magnetic order. The moduli are Hill's means for a dense polycrystal at 0 K. They say how a perfect crystal gives at first, and nothing of when it yields or breaks. Our DFT code, VASP or ABINIT gives the forces and stresses, and our own scripts fit the constants to them. Outside our DFT code they also relax the atoms, and they correct VASP's stress for its cutoff."}, "notes": ["VASP strained the relaxed crystal, in vdW-DF-cx."], "structure": {"origin_choice": 2, "cell": {"a": 5.152, "c": 10.542}, "sites": [["Li", "4a", 0, 0.25, 0.125], ["Lu", "4b", 0, 0.25, 0.625], ["F", "16f", 0.1685, 0.0338, 0.7935]], "relaxed_in": "vdW-DF-cx", "starting_structure": "a guess, made by putting other elements into another crystal's structure, and relaxing or resizing it with learned potentials"}, "values": {"bulk_modulus_in_GPa": 86, "shear_modulus_in_GPa": 33, "Young's_modulus_in_GPa": 88}, "notes_on_the_results": {"notes": ["Elastic constants in GPa (atoms relaxed under strains of about 1%, x along a and y in the plane of a and b): C₁₁ = 129, C₁₂ = 53.4, C₁₃ = 62.1, C₃₃ = 170, C₄₄ = 39.4, C₆₆ = 19.5, C₁₆ = 11.9.", "A polycrystal, by Hill's mean: bulk modulus 86.1 GPa, shear modulus 33.0 GPa, Young's modulus 87.8 GPa, Poisson's ratio 0.33."]}, "run_times": {"this_calculation": ["The learned potential PET-OMat, finite-difference Hessian to precondition DFT's relaxation, 5 runs (12 atoms): 8 to 10 s each on 4 vCPUs (Intel Xeon), summing to 44 s.", "VASP, vdW-DF-cx relaxation in a fixed cell for the elastic constants, 5 runs (12 atoms, 128 k-points): from 2.0 min (2 steps) to 7.7 min (3 steps) on 16 vCPUs, summing to 23 min.", "Together these used 6.3 vCPU-hours."]}}